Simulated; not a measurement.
{"formula": "CaIr2As2", "space_group": "P3_221", "property": "effective masses", "method": {"name": "r²SCAN without spin–orbit coupling or phonons, as the bare bands' conductivity masses, averaged over each edge's carriers at 300 K", "program": "The DFT code and BoltzTraP2 26.3.1", "known_error": "In our tests against HSE06 with spin–orbit coupling, r²SCAN's mean masses were 8% off for the electrons of 12 semiconductors and 13% off for the holes of nine, which were mostly too light."}, "notes": ["A carrier's mass is the harmonic mean over directions.", "The distance to the next band is the least at one k-point, among the states within 0.1 eV of the edge.", "Spin–orbit coupling on its heavy atoms can change the masses markedly.", "Coordinates of k are in the reciprocal axes of the conventional cell."], "caution": "Some of these results are doubtful; see the notes after them.", "structure": {"cell": {"a": 6.856, "c": 7.332}, "sites": [["Ca", "3a", 0.3951, 0, "2/3"], ["Ir", "3a", 0.8683, 0, "2/3"], ["Ir", "3b", 0.4773, 0, "1/6"], ["As", "6c", 0.1088, 0.7682, 0.0447]], "relaxed_in": "r²SCAN", "starting_structure": "a guess, made by putting other elements into another crystal's structure, and relaxing or resizing it with learned potentials"}, "values": {"electron_mass_mₑ": 0.76, "electron_masses_by_direction_mₑ": {"in the ab plane": 0.98, "along c": 0.53}, "electron_density_of_states_mass_mₑ": 2.3, "effective_density_of_conduction_states_at_300_K_per_cm3": 8.9e+19, "conduction_bottom_at": "Γ", "distance_to_the_next_conduction_band_eV": 0.01, "hole_mass_mₑ": 0.92, "hole_masses_by_direction_mₑ": {"in the ab plane": 1.1, "along c": 0.66}, "hole_density_of_states_mass_mₑ": 3.0, "effective_density_of_valence_states_at_300_K_per_cm3": 1.3e+20, "valence_top_at": "near k = (0.26, 0, 0.07)", "distance_to_the_next_valence_band_eV": 0.19}, "ground_state": {"method": "r²SCAN", "program": "dft", "energy_above_hull_meV_per_atom": 58, "magnetic_order": "none"}, "notes_on_the_results": {"notes": ["HSE06 puts the conduction bottom near k = (0, 0.25, 0.18), so the electrons' masses may differ from these.", "The remaining notes are on the crystal's structure and ground state.", "Learned potentials relaxed some other structures of this formula and put them higher, and DFT didn't calculate them, so one may still be lower.", "In r²SCAN, a gap as narrow as this crystal's is often half the real one, or less."]}, "run_times": {"this_property": ["r²SCAN single point with band energies, 2 runs (15 atoms, 5×5×5 k-mesh): 46 s (bands at 1 k-point) and 76 s (bands at 27 k-points) on 4 vCPUs (Intel Xeon).", "r²SCAN single point with band energies, 5 runs (15 atoms, 5×5×5 k-mesh): from 64 s (bands at 171 k-points) to 89 s (bands at 320 k-points) on 16 vCPUs (Intel Xeon), summing to 6.7 min.", "BoltzTraP2, band interpolation and Boltzmann transport (15 atoms, 7 bands, 676 irreducible k-points): 17 s on 4 vCPUs (Intel Xeon).", "Together these used 1.9 vCPU-hours."]}}